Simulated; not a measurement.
{"formula": "LaYGa", "space_group": "Pnma", "property": "plasma frequency and Fermi velocity", "method": {"name": "r²SCAN", "program": "The DFT code and BoltzTraP2 26.3.1", "known_error": "In our tests on 28 metals, its plasma frequencies missed the measured ones by 13% in the median and were mostly too high, most of all in the magnets Fe and FeSn, at 1.7 and 2.6 times the measured."}, "notes": ["BoltzTraP2 interpolated the bands from 720 irreducible k-points. The sums over the Fermi surface are at 300 K, without spin–orbit coupling. The plasma frequency is Drude's, unscreened. All electrons are taken to have one mean free path λ, which isn't calculated. Correlations that make electrons heavier are left out.", "These are the figures of the magnetic order that is given, and can change much with that order.", "The remaining notes are on the crystal's structure and ground state.", "r²SCAN can give a metal moments that are too large, or that the real one lacks, and can choose the wrong order."], "structure": {"cell": {"a": 8.292, "b": 4.788, "c": 8.801}, "sites": [["La", "4c", 0.0239, 0.25, 0.1649], ["Y", "4c", 0.1442, 0.25, 0.5755], ["Ga", "4c", 0.2806, 0.25, 0.887]], "relaxed_in": "r²SCAN", "starting_structure": "a guess, made by putting other elements into another crystal's structure, and relaxing or resizing it with learned potentials"}, "values": {"plasma_frequency_eV": 1.38, "rms_fermi_velocity_1e5_m_per_s": 2.43, "resistivity_times_mean_free_path_1e-16_ohm_m2": 66.2, "lowest_plasma_frequency_eV": 1.33, "highest_plasma_frequency_eV": 1.42, "resistivity_times_mean_free_path_along_best_axis_1e-16_ohm_m2": 60.2, "resistivity_times_mean_free_path_along_worst_axis_1e-16_ohm_m2": 73.6, "spin_polarisation_of_current_percent": 70}, "ground_state": {"method": "r²SCAN", "program": "dft", "energy_above_hull_meV_per_atom": 2, "magnetic_order": "ferromagnetic"}, "notes_on_the_results": {"notes": ["The plasma frequency is 1.42 eV along a, 1.41 along b and 1.33 along c, with a root mean square of 1.38.", "The resistivity times λ is 60.2 × 10⁻¹⁶ Ω m² along a, 66.2 along b and 73.6 along c, with a harmonic mean of 66.2.", "The mean plasma frequency is 1.28 eV for the majority spin and 0.53 eV for the minority spin, which add in squares. In these sums the two spins have 0.31 and 0.05 states per eV and atom, with root-mean-square velocities of 2.42 and 2.52 × 10⁵ m/s. With one relaxation time, the current's spin polarisation is 70%, in favour of the majority spin."]}, "run_times": {"this_property": ["r²SCAN single point with band energies, 7 runs (12 atoms, 270 k-points, spin-polarised): from 36 s (bands at 52 k-points) to 2.2 min (bands at 720 k-points) on 16 vCPUs (AMD EPYC), summing to 8.2 min.", "BoltzTraP2, band interpolation and Boltzmann transport, 4 runs (12 atoms, 14 bands): from 4 s (52 irreducible k-points) to 7 s (720 irreducible k-points) on 4 vCPUs (AMD EPYC), summing to 20 s.", "Together these used 2.2 vCPU-hours."]}}